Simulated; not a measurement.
{"formula": "BaCe(PO4)2", "space_group": "C2/c", "property": "orbital make-up of the electronic states", "method": {"name": "r²SCAN, with Löwdin's projections of the states", "program": "our DFT code", "known_error": "In our tests on 61 crystals, our DFT code and VASP agreed within 0.05 eV on a centre and 1 point on a share nine times in ten, but another choice of orbitals often changes a share by 10 to 60% of itself, and typically moves a centre by 0.1 eV, or by 0.3 for an early metal's d and 0.7 for a metal's p."}, "notes": ["Our DFT code projects the states on free atoms' orbitals, made orthogonal by Löwdin's method, and our own script averages over energy, so counts and shares are approximate.", "A shell's centre is the mean energy of the middle 80% of its filled states, over all its element's atoms, and its marks are the means around their 10% and 90% points. Its count includes its share of the bonds, so a formally empty shell has one too.", "What a shell has below the lowest energy that is counted, as in the 2s bands of N, O and F, is left out, so its count can be short.", "Energies are from the valence-band top, and states are counted down to −12 eV, or −17 for Ba 5p. A shell may have gaps between its marks, so its centre is a mean and needn't be a level. Weight in a distant band can pull a mark far out, and the centre too.", "The shares of the highest filled and the lowest empty state are means over any states that are degenerate with them. Those within 0.3 eV can differ, since a flatter band nearby can outweigh that state.", "The rest of the states lies in shells that aren't named, such as most elements' outer s, or in no orbital, as between the atoms. Most metals' empty p shells aren't projected on, so their neighbours' counts and shares take in part of that weight.", "The empty d shell of Ba is projected on for the shares, and not for the counts.", "The d shells of Ba and Ce are wide enough to take in part of the neighbours' states, so their weight in the filled states can be too high.", "These states are calculated without spin–orbit coupling, which would split Ba 5p and Ce 4f.", "The remaining notes are on the crystal's structure and ground state.", "The gap in r²SCAN is typically 20 to 30% too narrow, by our tests."], "structure": {"cell": {"a": 12.681, "b": 5.389, "c": 9.484, "beta": 102.26}, "sites": [["Ba", "4c", 0.25, 0.25, 0], ["Ce", "4e", 0, 0.175, 0.25], ["P", "8f", 0.0892, 0.2647, 0.6098], ["O", "8f", 0.0294, 0.1845, 0.9093], ["O", "8f", 0.108, 0.479, 0.1816], ["O", "8f", 0.1238, 0.2803, 0.4637], ["O", "8f", 0.1533, 0.0582, 0.7044]], "relaxed_in": "r²SCAN", "starting_structure": "a guess, made by putting other elements into another crystal's structure, and relaxing or resizing it with learned potentials"}, "values": {"filled_shells": {"Ba 5p": {"electrons_per_atom": 6.0, "centre_eV": -10.05, "lower_mark_eV": -10.2, "upper_mark_eV": -9.2}, "Ce 5d": {"electrons_per_atom": 1.3, "centre_eV": -3.49, "lower_mark_eV": -6.0, "upper_mark_eV": -1.0}, "Ce 4f": {"electrons_per_atom": 0.8, "centre_eV": -1.34, "lower_mark_eV": -4.0, "upper_mark_eV": -0.3}, "P 3p": {"electrons_per_atom": 1.0, "centre_eV": -4.71, "lower_mark_eV": -5.2, "upper_mark_eV": -3.2}, "O 2p": {"electrons_per_atom": 4.9, "centre_eV": -2.36, "lower_mark_eV": -5.4, "upper_mark_eV": -0.4}}, "shares_within_0.3_eV_of_the_valence_band_top_percent": {"O 2p": 95, "Ce 4f": 2, "Ce 5d": 1, "Ba 5d": 1, "the rest": 2}, "shares_within_0.3_eV_of_the_conduction_band_bottom_percent": {"Ce 4f": 95, "O 2p": 4, "the rest": 1}, "shares_of_the_highest_filled_state_percent": {"O 2p": 98, "Ce 4f": 1, "the rest": 1}, "shares_of_the_lowest_empty_state_percent": {"Ce 4f": 97, "O 2p": 2, "the rest": 1}}, "ground_state": {"method": "r²SCAN", "program": "our DFT code", "energy_above_hull_meV_per_atom": 0, "magnetic_order": "none"}, "notes_on_the_results": {"notes": ["The highest energy at which Ba 5p holds most of the states is −9.96 eV, and the next band begins 2.55 eV above that."]}, "run_times": {"this_property": ["Our DFT code, r²SCAN single point with density of states, 2 runs (24 atoms, 75 k-points, 726-point k-mesh for the density of states): 84 to 92 s each on 16 vCPUs (Intel Xeon).", "Of these, the runs added for the analysis of the shells (methods run: r²SCAN) used 25 vCPU-minutes.", "Of these, the runs added for the analysis of the band edges (methods run: r²SCAN) used 22 vCPU-minutes.", "A calculation may also rest on runs that weren't added for it."]}}